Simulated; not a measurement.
{"series": "On surfaces of Al₂O₃ that end in a halide, a metal atom takes 1 py", "what_changes": "the face or the site", "about": "These values are gathered from the members' own records, and the series may have further members that aren't given here. A pair of members is compared in the methods that have both. The methods disagree on it if two put it in opposite orders, each by more than any stated margin, and it's otherwise too close to tell if one is within that margin. Signs are counted likewise. A percentage is null where the mean size is within the margin. Agreement between methods doesn't show that they're right.", "quantities": [{"quantity": "the energy to take up the last ligand, in eV", "methods_and_checks": ["A model of a step in thermal atomic layer etching. Materials and reagents are varied systematically, so this pair needn't be a known or workable etch. Each value is the energy of its equation's right side less the left, so a large positive one is a very unfavourable step. What isn't in square brackets is a gas. Each gas is the one written molecule, though some would condense or form dimers, as those of Al and Ga do strongly. Plane-wave PAW DFT, with no zero-point terms. Learned potentials proposed the structures, r²SCAN+rVV10 converged them, and any other method is a single point on those. RPBE has no dispersion term, so can put a state that dispersion binds, as it does a large adsorbed molecule, far too high. This sort of step hasn't been checked against measurements on surfaces. With two or more ligands on the atom, one search alone can miss a far lower form. "], "members": [{"member": "amorphous Al₂O₃ with 7.2 F per nm²", "note": "[surface] + pyridine → [Al with 1 py]. With 1 py, 1 of the surface's own F has gone to a new site, and that state's energy includes this, on which the methods can differ much. py is pyridine. The whole face can rebuild to a lower form. Its own record lists a doubt.", "r²SCAN+rVV10": -1.94, "HSE06-D3(BJ)": -1.95, "rev-vdW-DF2": -1.79, "RPBE": -0.96, "ωB97M-V": -1.95}, {"member": "fluorinated α-Al₂O₃(0001), with 10.2 F per nm²", "note": "[surface] + pyridine → [Al with 1 py]. It starts from a rebuilt surface, 0.97 eV below the prepared one in r²SCAN+rVV10, in which the Al atom has moved 5.5 Å and has 3 F and 3 O as neighbours. With 1 py, 1 of the surface's own F has gone to a new site, and that state's energy includes this, on which the methods can differ much. py is pyridine. By a learned potential, the surface with 1 py on its Al atom is metastable by about 0.3 eV. Its own record lists a doubt.", "r²SCAN+rVV10": -2.2, "HSE06-D3(BJ)": -2.23, "rev-vdW-DF2": -2.06, "RPBE": -1.36, "ωB97M-V": -2.18}, {"member": "fluorinated α-Al₂O₃(0001), with 15.3 F per nm²", "note": "One of its states wasn't found as a sound minimum, though it may have one."}], "agreement": {"margin": 0.03, "all methods but RPBE": {"on_each_member's_sign": {"agree": 2, "disagree": 0}, "on_each_pair's_order": {"agree": 1, "disagree": 0}}, "all methods": {"on_each_member's_sign": {"agree": 2, "disagree": 0}, "on_each_pair's_order": {"agree": 1, "disagree": 0}}, "HSE06-D3(BJ) against r²SCAN+rVV10": {"on_each_member's_sign": {"agree": 2, "disagree": 0}, "on_each_pair's_order": {"agree": 1, "disagree": 0}, "mean_difference": -0.02, "mean_absolute_difference_as_percent_of_the_mean_size": 1.0, "mean_absolute_difference_in_changes_between_members_as_percent_of_their_mean_size": 7.7}, "rev-vdW-DF2 against r²SCAN+rVV10": {"on_each_member's_sign": {"agree": 2, "disagree": 0}, "on_each_pair's_order": {"agree": 1, "disagree": 0}, "mean_difference": 0.145, "mean_absolute_difference_as_percent_of_the_mean_size": 7.0, "mean_absolute_difference_in_changes_between_members_as_percent_of_their_mean_size": 3.8}, "ωB97M-V against r²SCAN+rVV10": {"on_each_member's_sign": {"agree": 2, "disagree": 0}, "on_each_pair's_order": {"agree": 1, "disagree": 0}, "mean_difference": 0.005, "mean_absolute_difference_as_percent_of_the_mean_size": 0.7, "mean_absolute_difference_in_changes_between_members_as_percent_of_their_mean_size": 11.5}, "RPBE against r²SCAN+rVV10": {"on_each_member's_sign": {"agree": 2, "disagree": 0}, "on_each_pair's_order": {"agree": 1, "disagree": 0}, "mean_difference": 0.91, "mean_absolute_difference_as_percent_of_the_mean_size": 44.0, "mean_absolute_difference_in_changes_between_members_as_percent_of_their_mean_size": 53.8}}}, {"quantity": "the energy for the atom to leave with its ligands, in eV", "methods_and_checks": ["A model of a step in thermal atomic layer etching. Materials and reagents are varied systematically, so this pair needn't be a known or workable etch. Each value is the energy of its equation's right side less the left, so a large positive one is a very unfavourable step. What isn't in square brackets is a gas. Each gas is the one written molecule, though some would condense or form dimers, as those of Al and Ga do strongly. Plane-wave PAW DFT, with no zero-point terms. Learned potentials proposed the structures, r²SCAN+rVV10 converged them, and any other method is a single point on those. RPBE has no dispersion term, so can put a state that dispersion binds, as it does a large adsorbed molecule, far too high. This sort of step hasn't been checked against measurements on surfaces. With two or more ligands on the atom, one search alone can miss a far lower form. "], "members": [{"member": "amorphous Al₂O₃ with 7.2 F per nm²", "note": "[Al with 1 py] → [vacancy] + AlF₃(py). With 1 py, 1 of the surface's own F has gone to a new site, and that state's energy includes this, on which the methods can differ much. The whole face can rebuild to a lower form. Its own record lists a doubt.", "r²SCAN+rVV10": 3.26, "HSE06-D3(BJ)": 3.22, "rev-vdW-DF2": 2.71, "RPBE": 1.18, "ωB97M-V": 3.18}, {"member": "fluorinated α-Al₂O₃(0001), with 10.2 F per nm²", "note": "[Al with 1 py] → [vacancy] + AlF₃(py). It starts from a rebuilt surface, 0.97 eV below the prepared one in r²SCAN+rVV10, in which the Al atom has moved 5.5 Å and has 3 F and 3 O as neighbours. With 1 py, 1 of the surface's own F has gone to a new site, and that state's energy includes this, on which the methods can differ much. By a learned potential, the surface with 1 py on its Al atom is metastable by about 0.3 eV. Its own record lists a doubt.", "r²SCAN+rVV10": 4.65, "HSE06-D3(BJ)": 4.58, "rev-vdW-DF2": 4.11, "RPBE": 2.69, "ωB97M-V": 4.55}, {"member": "fluorinated α-Al₂O₃(0001), with 15.3 F per nm²", "note": "One of its states wasn't found as a sound minimum, though it may have one."}], "agreement": {"margin": 0.03, "all methods but RPBE": {"on_each_member's_sign": {"agree": 2, "disagree": 0}, "on_each_pair's_order": {"agree": 1, "disagree": 0}}, "all methods": {"on_each_member's_sign": {"agree": 2, "disagree": 0}, "on_each_pair's_order": {"agree": 1, "disagree": 0}}, "HSE06-D3(BJ) against r²SCAN+rVV10": {"on_each_member's_sign": {"agree": 2, "disagree": 0}, "on_each_pair's_order": {"agree": 1, "disagree": 0}, "mean_difference": -0.055, "mean_absolute_difference_as_percent_of_the_mean_size": 1.4, "mean_absolute_difference_in_changes_between_members_as_percent_of_their_mean_size": 2.2}, "rev-vdW-DF2 against r²SCAN+rVV10": {"on_each_member's_sign": {"agree": 2, "disagree": 0}, "on_each_pair's_order": {"agree": 1, "disagree": 0}, "mean_difference": -0.545, "mean_absolute_difference_as_percent_of_the_mean_size": 13.8, "mean_absolute_difference_in_changes_between_members_as_percent_of_their_mean_size": 0.7}, "ωB97M-V against r²SCAN+rVV10": {"on_each_member's_sign": {"agree": 2, "disagree": 0}, "on_each_pair's_order": {"agree": 1, "disagree": 0}, "mean_difference": -0.09, "mean_absolute_difference_as_percent_of_the_mean_size": 2.3, "mean_absolute_difference_in_changes_between_members_as_percent_of_their_mean_size": 1.4}, "RPBE against r²SCAN+rVV10": {"on_each_member's_sign": {"agree": 2, "disagree": 0}, "on_each_pair's_order": {"agree": 1, "disagree": 0}, "mean_difference": -2.02, "mean_absolute_difference_as_percent_of_the_mean_size": 51.1, "mean_absolute_difference_in_changes_between_members_as_percent_of_their_mean_size": 8.6}}}, {"quantity": "the energy of the whole removal from this site, in eV", "methods_and_checks": ["A model of a step in thermal atomic layer etching. Materials and reagents are varied systematically, so this pair needn't be a known or workable etch. Each value is the energy of its equation's right side less the left, so a large positive one is a very unfavourable step. What isn't in square brackets is a gas. Each gas is the one written molecule, though some would condense or form dimers, as those of Al and Ga do strongly. Plane-wave PAW DFT, with no zero-point terms. Learned potentials proposed the structures, r²SCAN+rVV10 converged them, and any other method is a single point on those. RPBE has no dispersion term, so can put a state that dispersion binds, as it does a large adsorbed molecule, far too high. This sort of step hasn't been checked against measurements on surfaces. With two or more ligands on the atom, one search alone can miss a far lower form. "], "members": [{"member": "amorphous Al₂O₃ with 7.2 F per nm²", "note": "[surface] + pyridine → [vacancy] + AlF₃(py). The whole face can rebuild to a lower form. Its own record lists a doubt.", "r²SCAN+rVV10": 1.32, "HSE06-D3(BJ)": 1.28, "rev-vdW-DF2": 0.92, "RPBE": 0.22, "ωB97M-V": 1.23}, {"member": "fluorinated α-Al₂O₃(0001), with 10.2 F per nm²", "note": "[surface] + pyridine → [vacancy] + AlF₃(py). It starts from a rebuilt surface, 0.97 eV below the prepared one in r²SCAN+rVV10, in which the Al atom has moved 5.5 Å and has 3 F and 3 O as neighbours. Its own record lists a doubt.", "r²SCAN+rVV10": 2.45, "HSE06-D3(BJ)": 2.35, "rev-vdW-DF2": 2.05, "RPBE": 1.33, "ωB97M-V": 2.37}, {"member": "fluorinated α-Al₂O₃(0001), with 15.3 F per nm²", "note": "[surface] + pyridine → [vacancy] + AlF₃(py). Its own record lists a doubt.", "r²SCAN+rVV10": 2.85, "HSE06-D3(BJ)": 2.67, "rev-vdW-DF2": 2.17, "RPBE": 0.91, "ωB97M-V": 2.74}], "agreement": {"margin": 0.03, "all methods but RPBE": {"on_each_member's_sign": {"agree": 3, "disagree": 0}, "on_each_pair's_order": {"agree": 3, "disagree": 0}}, "all methods": {"on_each_member's_sign": {"agree": 3, "disagree": 0}, "on_each_pair's_order": {"agree": 2, "disagree": 1}}, "HSE06-D3(BJ) against r²SCAN+rVV10": {"on_each_member's_sign": {"agree": 3, "disagree": 0}, "on_each_pair's_order": {"agree": 3, "disagree": 0}, "mean_difference": -0.107, "mean_absolute_difference_as_percent_of_the_mean_size": 4.8, "mean_absolute_difference_in_changes_between_members_as_percent_of_their_mean_size": 9.2}, "rev-vdW-DF2 against r²SCAN+rVV10": {"on_each_member's_sign": {"agree": 3, "disagree": 0}, "on_each_pair's_order": {"agree": 3, "disagree": 0}, "mean_difference": -0.493, "mean_absolute_difference_as_percent_of_the_mean_size": 22.4, "mean_absolute_difference_in_changes_between_members_as_percent_of_their_mean_size": 18.3}, "ωB97M-V against r²SCAN+rVV10": {"on_each_member's_sign": {"agree": 3, "disagree": 0}, "on_each_pair's_order": {"agree": 3, "disagree": 0}, "mean_difference": -0.0933, "mean_absolute_difference_as_percent_of_the_mean_size": 4.2, "mean_absolute_difference_in_changes_between_members_as_percent_of_their_mean_size": 2.0}, "RPBE against r²SCAN+rVV10": {"on_each_member's_sign": {"agree": 3, "disagree": 0}, "on_each_pair's_order": {"agree": 2, "disagree": 1}, "mean_difference": -1.39, "mean_absolute_difference_as_percent_of_the_mean_size": 62.8, "mean_absolute_difference_in_changes_between_members_as_percent_of_their_mean_size": 54.9}}}]}